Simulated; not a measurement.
{"property": "segregation of a dopant, solute or vacancy to a planar fault", "host": "BAs", "host_structure": "zinc-blende", "fault": "coherent twin boundary on (1 1 1)", "guest": "Zn on a site of B, at a charge of −1", "series": ["Guests on sites of B at the coherent twin boundary on (1 1 1) in zinc-blende BAs"], "definition": "A segregation energy is that of the cell with the guest at a site, less that with it at the reference, 7.3 Å from the fault's middle. A negative one means that the fault binds the guest. The twin is a rotated one, which keeps the crystal's polarity. The cell has a uniform background of opposite charge, and no free carriers. The record is for this charge alone, which needn't be the stable one. The fault is polar: in r²SCAN an electron's potential energy steps by −0.027 eV across it, as the height rises towards the cation face. So a negative guest lies 0.027 eV higher anywhere below the fault, until free carriers screen the step. Its energies are shifted to count from the crystal on the other side, with the repeated cell's own field taken out. Every method takes r²SCAN's step, so they agree more than they otherwise would. ", "method": "r²SCAN in VASP 6.6.1, with plane waves and PAW, in a fixed periodic cell of 288 sites, in which the faults lie 17 Å apart and the guest 11.7 Å from its images. The learned potential PET-MAD, which knows no charge, relaxed 24 starts, with the guest or its neighbours pushed off each site. r²SCAN relaxed every atom, from each ideal site, shaken and without symmetry. It took the PAW files As, B and Zn, and our own optimiser moved the atoms. Any Bader charges are critic2's, on VASP's grid, and any moments are within the PAW spheres. The plane waves had a cutoff of 400 eV, with Gaussian smearing of 0.01 eV, and energies are taken to zero width. The k-mesh was 2×2×1, shifted off Γ. Each final structure was run with and without spin, unless it had closed shells and a gap of over 0.4 eV, and the lower state kept. HSE06 and PBEsol repeated the main sites as single points on r²SCAN's structures, at 400 and 400 eV. The structures were scaled by 0.998 for PBEsol, which brings the pure host to that functional's own volume. HSE06 began from r²SCAN's spin, at the one k-point (¼, ¼, ¼) and with a coarser grid for the orbitals, and its energies add r²SCAN's change from those to its own mesh and grid. There is no spin–orbit coupling, and no vibration or temperature. Neighbours are listed out to 2.53 Å, or to 1.22 times the nearest one's distance if that is more. The clean fault's and the perfect crystal's values are from smaller cells, with their own meshes and cutoffs. VASP's warning BRMIX is harmless where it comes from starting a charged cell with neutral atoms' densities.", "known_errors": "No segregation energy has been checked against a measurement. Wider or longer cells moved ten guests' energies by 0.003 eV (3%) on average, and at most by 0.019. A search with about three times the starts, and harder shakes, changed one of 32 cases drawn at random by over 0.01 eV: an interstitial H, by 0.08. None of those guests had a lone pair. Any checks and tests that are quoted were made in another program, our DFT code, on like cells. On 33 cases in semiconductors, the two programs' segregation energies differed on average by 0.005 eV (2%) in r²SCAN and 0.004 (2%) in HSE06, and at most by 0.04 of 1.5 eV.", "segregation_energy_on_the_site_nearest_the_fault's_middle_eV": {"r2SCAN": -0.092, "HSE06": -0.089, "PBEsol": -0.087}, "agreement": "The methods agree on the sign. They span 0.005, or 6% of their mean size.", "sites": [{"height_ang": -1.05, "segregation_energy_eV": {"r2SCAN": -0.092, "HSE06": -0.089, "PBEsol": -0.087}, "r2SCAN": {"without_the_guest": {"stacking": "hexagonal", "neighbours_ang": "3 As at 2.073, 1 As at 2.094"}, "neighbours_ang": "3 As at 2.267, 1 As at 2.278", "move_off_the_site_ang": 0.02, "bader_charge_e": 0.4, "gap_on_a_mesh_that_misses_the_band_edges_eV": 1.21}}, {"height_ang": 1.74, "segregation_energy_eV": {"r2SCAN": -0.067, "HSE06": -0.068, "PBEsol": -0.064}, "r2SCAN": {"without_the_guest": {"stacking": "cubic", "neighbours_ang": "1 As at 2.069, 3 As at 2.074"}, "neighbours_ang": "1 As at 2.266, 3 As at 2.273", "move_off_the_site_ang": 0.0, "bader_charge_e": 0.4, "gap_on_a_mesh_that_misses_the_band_edges_eV": 1.21}}, {"height_ang": -3.81, "segregation_energy_eV": {"r2SCAN": 0.048}, "r2SCAN": {"without_the_guest": {"stacking": "cubic", "neighbours_ang": "4 As at 2.073"}, "neighbours_ang": "4 As at 2.262", "move_off_the_site_ang": 0.01, "bader_charge_e": 0.4, "gap_on_a_mesh_that_misses_the_band_edges_eV": 1.23}}, {"height_ang": 4.5, "segregation_energy_eV": {"r2SCAN": 0.009}, "r2SCAN": {"without_the_guest": {"stacking": "cubic", "neighbours_ang": "4 As at 2.072"}, "neighbours_ang": "4 As at 2.264", "move_off_the_site_ang": 0.0, "bader_charge_e": 0.4, "gap_on_a_mesh_that_misses_the_band_edges_eV": 1.24}}, {"height_ang": -6.57, "segregation_energy_eV": {"r2SCAN": 0.027}, "r2SCAN": {"without_the_guest": {"stacking": "cubic", "neighbours_ang": "4 As at 2.073"}, "neighbours_ang": "4 As at 2.264", "move_off_the_site_ang": 0.0, "bader_charge_e": 0.4, "gap_on_a_mesh_that_misses_the_band_edges_eV": 1.24}}, {"height_ang": 7.27, "role": "the reference", "stands_at_eV": 0.0, "r2SCAN": {"without_the_guest": {"stacking": "cubic", "neighbours_ang": "4 As at 2.073"}, "neighbours_ang": "4 As at 2.265", "move_off_the_site_ang": 0.0, "bader_charge_e": 0.4, "gap_on_a_mesh_that_misses_the_band_edges_eV": 1.24}}], "clean_fault_r2SCAN": {"energy_mJ_per_m2": 15.7, "expansion_along_the_normal_ang": 0.021, "volume_for_each_site_ang3": 13.73}, "perfect_crystal_r2SCAN": {"space_group": "F-43m (216)", "unstrained_cell_to_which_the_indices_refer": {"a_ang": 4.787, "b_ang": 4.787, "c_ang": 4.787, "alpha": 90.0, "beta": 90.0, "gamma": 90.0}, "bulk_modulus_at_fixed_shape_and_sites_GPa": 142, "unstrained_gap_on_its_own_denser_mesh_eV": 1.4}, "structures_r2SCAN": {"about": "The atoms are those nearest the guest, in Å from it, with z along the fault's normal.", "cell_ang": [[10.154, -5.862, 0.0], [0.0, 11.725, 0.0], [0.0, 0.0, 33.204]], "at_a_height_of_-1.05_ang": ["Zn 0.000 0.000 0.000", "As 1.846 1.065 -0.773", "As 0.000 -2.132 -0.772", "As -1.846 1.065 -0.772", "As 0.000 -0.001 2.278", "B 1.738 2.966 -0.031", "B -1.738 2.966 -0.031", "B 3.438 0.021 -0.031", "B -1.700 -2.990 -0.031", "B 1.700 -2.990 -0.031", "B -3.439 0.021 -0.031", "B 1.706 0.984 2.834", "B 0.000 -1.971 2.834", "B -1.707 0.984 2.834", "B 1.732 0.999 -2.817", "B -0.001 -2.001 -2.817", "B -1.733 0.999 -2.817"], "at_the_reference": ["Zn 0.000 0.000 0.000", "As 1.847 1.066 -0.761", "As 0.000 -2.132 -0.760", "As -1.847 1.066 -0.760", "As -0.001 -0.002 2.267", "B 1.735 2.967 -0.018", "B 3.437 0.018 -0.018", "B -1.702 -2.986 -0.018", "B 1.703 -2.986 -0.018", "B -3.437 0.018 -0.018", "B -1.734 2.967 -0.018", "B 0.000 1.969 2.819", "B 1.706 -0.986 2.819", "B -1.707 -0.987 2.820", "B 0.001 -2.001 -2.805", "B -1.733 1.001 -2.806", "B 1.734 1.001 -2.806"]}, "run_times": ["r²SCAN relaxation of the perfect crystal, in VASP (2 atoms): 78 s on 16 vCPUs (AMD EPYC).", "r²SCAN relaxation of a fault, with single points of it and of the perfect crystal, in VASP, 2 runs (24 to 52 atoms): 210 to 814 s each on 32 vCPUs (AMD EPYC).", "a search of a guest's sites and forms on the learned potential PET-MAD (288 atoms): 122 s on 16 vCPUs (Intel Xeon).", "r²SCAN runs of the wide cell without a guest, in VASP, 2 runs (288 atoms): 1,084 to 4,587 s each on 32 vCPUs (AMD EPYC, Intel Xeon).", "r²SCAN relaxation and single point of a guest at one site, in VASP, 6 runs (288 atoms): 6,092 to 12,445 s each on 32 vCPUs (AMD EPYC).", "HSE06 single points on r²SCAN's structures, in VASP, 3 runs (288 atoms): 3,829 to 6,588 s each on 32 vCPUs (AMD EPYC, Intel Xeon).", "PBEsol search for the perfect crystal's volume, in VASP (2 atoms): 12 s on 16 vCPUs (AMD EPYC).", "PBEsol single points on r²SCAN's structures, in VASP, 3 runs (288 atoms): 448 to 623 s each on 32 vCPUs (AMD EPYC)."]}